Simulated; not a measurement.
{"series": "Pairs of Y on a site of Ge with a defect on a site of O in quartz-type GeO2, at the charge 0", "what_changes": "the partner", "about": "These values are gathered from the members' own records, and the series may have further members that aren't given here. A pair of members is compared in the methods that have both. The methods disagree on it if two put it in opposite orders, each by more than any stated margin, and it's otherwise too close to tell if one is within that margin. Signs are counted likewise. A percentage is null where the mean size is within the margin. Agreement between methods doesn't show that they're right.", "quantities": [{"quantity": "the relaxation volume, in Å³", "methods_and_checks": ["Plane-wave PAW DFT, from supercells' stresses, with each method on its own lattice. Against measurements, and as a share of their mean size, HSE06 missed the volumes of 12 dopants in Si, Ge, GaAs and diamond by 20% on average, the pressure shifts of 16 levels in Si, Ge, GaAs and InP by 19%, and the traceless dipoles of 6 defects in Si and diamond by 26%, with every clear sign right. Most of those levels' shifts are largely the band's own. No other host was checked, and so no oxide or nitride."], "members": [{"member": "F on a site of O", "HSE06": 23.7, "DD-r²SCAN": 20.0, "r²SCAN": 17.0}, {"member": "N on a site of O", "HSE06": 24.7, "DD-r²SCAN": 22.4, "r²SCAN": 19.9}], "agreement": {"margin": 0.7, "all methods": {"on_each_member's_sign": {"agree": 2, "disagree": 0}, "on_each_pair's_order": {"agree": 1, "disagree": 0}}, "DD-r²SCAN against HSE06": {"on_each_member's_sign": {"agree": 2, "disagree": 0}, "on_each_pair's_order": {"agree": 1, "disagree": 0}, "mean_difference": -3.0, "mean_absolute_difference_as_percent_of_the_mean_size": 12.4, "mean_absolute_difference_in_changes_between_members_as_percent_of_their_mean_size": 140.0}, "r²SCAN against HSE06": {"on_each_member's_sign": {"agree": 2, "disagree": 0}, "on_each_pair's_order": {"agree": 1, "disagree": 0}, "mean_difference": -5.75, "mean_absolute_difference_as_percent_of_the_mean_size": 23.8, "mean_absolute_difference_in_changes_between_members_as_percent_of_their_mean_size": 190.0}}}]}